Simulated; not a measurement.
{"material": "amorphous Sb₁₂Si₇Se₇₀.₅S₁₀.₅", "family": "chalcogenide glasses", "design": {"Ge": 0, "As": 0, "Sb": 12, "Si": 7, "Ga": 0, "chalcogens": {"Se": 87, "S": 13}}, "nominal_atomic_percent": {"Sb": 12, "Si": 7, "Se": 70.47, "S": 10.53}, "method": "One small cell of this glass. Two learned potentials were used, both NEPs fitted to r²SCAN-D3. The second is the first, fitted further with 1,739 structures of Sb with S, Se or Te. The second quenched this cell from the melt, at the density of its own larger glasses. The first's quench, which is also among the runs, only gave the glass's own record its density. r²SCAN-D3 in the DFT code relaxed the atoms without spin, with the volume held, and HSE06 was run on the result. A gap lies between a cell's highest filled and lowest empty levels at Γ. The gap without tail states leaves about four orbitals per hundred atoms out of each band. The formation energy is from the elements' crystals, with no correction. The quench is many orders of magnitude faster than any real melt's, and the glass has no hydrogen or pores, so a deposited film may be denser or lighter. This composition may crystallise or unmix when it is really melted. The potentials' structures are approximate, which can leave the gaps a little too narrow, and the second's haven't been compared with measurements. No glass with Sb and without Ge was compared with measurements.", "check_against_measurements": "None of these values has been checked against measurements.", "atoms_in_the_cell": {"S": 8, "Sb": 10, "Se": 57, "Si": 6}, "shows_crystalline_order": false, "formation_energy_ev_per_atom": -0.121, "r2scan_gap_ev": null, "r2scan_gap_without_tail_states_ev": 1.834, "hse06_gap_ev": null, "hse06_gap_without_tail_states_ev": 2.405, "relaxation": {"converged": true, "largest_force_left_ev_per_angstrom": 0.037}, "structure_from_the_learned_potential": {"cubic_cell_side_angstrom": 13.632, "positions_angstrom": {"S": [[9.368, 11.287, 10.03], [10.627, 13.618, 12.323], [6.598, 6.461, 6.737], [5.195, 9.859, 1.884], [11.04, 0.063, 4.662], [13.205, 10.784, 8.793], [2.32, 9.736, 11.218], [13.44, 5.511, 8.222]], "Sb": [[8.441, 2.046, 5.505], [5.694, 0.634, 3.057], [2.942, 3.099, 10.046], [5.588, 4.821, 3.012], [3.492, 7.446, 5.842], [6.087, 6.675, 9.159], [11.542, 8.962, 8.982], [6.145, 12.541, 10.312], [0.227, 0.094, 6.97], [5.188, 9.011, 13.226]], "Se": [[3.562, 10.968, 12.544], [12.822, 6.813, 9.92], [9.063, 2.99, 11.344], [9.63, 11.427, 6.33], [5.966, 2.901, 5.805], [12.415, 1.608, 5.348], [3.396, 1.843, 2.732], [1.714, 4.794, 2.584], [2.198, 8.271, 7.928], [10.997, 7.895, 12.336], [12.365, 9.992, 1.34], [9.177, 3.468, 3.431], [4.912, 5.721, 0.578], [2.687, 5.665, 10.427], [2.941, 11.645, 8.231], [5.968, 10.086, 9.316], [9.887, 7.758, 6.063], [3.759, 13.377, 9.551], [9.203, 3.939, 7.098], [9.854, 3.94, 13.312], [10.667, 6.8, 2.294], [0.346, 5.981, 4.078], [8.713, 7.262, 12.038], [10.773, 0.517, 8.713], [13.077, 2.573, 0.324], [1.974, 7.988, 0.733], [2.316, 1.402, 6.134], [0.508, 11.643, 5.448], [0.909, 12.737, 3.412], [13.034, 11.872, 10.727], [1.178, 5.778, 0.523], [6.25, 4.08, 9.29], [11.198, 8.951, 3.073], [8.651, 7.013, 9.692], [0.836, 8.578, 12.394], [11.267, 13.591, 2.437], [12.025, 8.568, 6.481], [7.194, 13.584, 8.146], [9.01, 13.628, 1.864], [8.227, 11.559, 2.701], [8.615, 0.813, 12.038], [8.409, 7.118, 1.647], [5.491, 4.092, 12.677], [3.052, 5.014, 6.695], [8.392, 9.458, 6.761], [7.382, 3.218, 1.951], [10.8, 10.088, 13.26], [7.367, 10.444, 12.856], [3.615, 2.654, 12.533], [0.405, 2.377, 10.317], [12.121, 4.342, 12.788], [1.45, 7.997, 4.281], [0.554, 1.279, 12.345], [4.902, 10.687, 7.328], [7.261, 6.74, 3.653], [4.423, 12.443, 4.446], [5.516, 13.274, 0.662]], "Si": [[6.558, 11.334, 1.161], [2.694, 0.264, 4.222], [7.001, 4.414, 7.161], [10.942, 12.686, 10.436], [9.19, 12.532, 8.289], [1.86, 6.048, 8.328]]}}, "structure_relaxed_by_dft": {"cubic_cell_side_angstrom": 13.632, "positions_angstrom": {"S": [[9.472, 11.385, 9.987], [10.954, 13.623, 12.287], [6.631, 6.275, 7.624], [4.902, 9.765, 1.555], [10.663, 0.403, 5.02], [12.996, 10.589, 8.553], [2.218, 9.858, 10.925], [13.523, 5.29, 8.26]], "Sb": [[7.935, 1.936, 5.45], [5.853, 0.488, 2.843], [3.012, 3.294, 9.991], [5.35, 5.142, 3.025], [3.706, 7.593, 5.979], [6.432, 6.119, 10.083], [11.498, 8.62, 9.003], [5.859, 12.548, 10.291], [0.19, 0.084, 6.631], [4.841, 9.14, 12.798]], "Se": [[3.493, 11.289, 12.087], [12.914, 6.579, 9.988], [8.998, 2.867, 12.145], [9.468, 11.472, 6.321], [5.663, 3.158, 5.981], [12.382, 1.736, 5.205], [3.723, 2.006, 2.609], [1.432, 5.177, 2.343], [1.85, 8.329, 7.654], [11.415, 7.792, 12.442], [12.213, 10.024, 1.419], [8.765, 3.728, 3.789], [4.998, 6.062, 0.578], [2.938, 5.899, 10.152], [2.918, 11.595, 8.065], [5.846, 10.119, 9.263], [9.709, 7.866, 5.873], [3.759, 13.56, 9.058], [9.072, 3.47, 7.226], [10.066, 3.245, 0.588], [10.43, 6.975, 2.517], [0.585, 6.932, 3.583], [9.562, 6.379, 12.321], [10.796, 0.557, 8.62], [0.242, 2.54, 0.429], [1.974, 8.105, 0.378], [2.213, 1.533, 5.962], [0.384, 11.886, 4.778], [1.01, 13.22, 2.943], [13.144, 11.765, 10.427], [1.341, 5.84, 0.029], [6.372, 3.541, 9.707], [10.948, 9.169, 3.233], [9.051, 6.304, 10.01], [0.727, 9.387, 12.485], [11.051, 12.703, 3.212], [11.989, 8.137, 6.531], [7.09, 13.611, 8.203], [9.192, 13.009, 1.887], [7.695, 11.359, 2.832], [8.799, 0.552, 12.276], [8.246, 7.258, 1.778], [5.546, 4.099, 12.998], [2.857, 5.147, 6.334], [8.474, 9.423, 7.086], [7.188, 3.497, 2.069], [10.808, 9.988, 13.214], [7.276, 10.203, 12.705], [3.653, 2.772, 12.489], [0.43, 2.742, 10.377], [12.175, 4.009, 13.519], [2.476, 8.309, 3.782], [0.731, 1.211, 12.104], [4.891, 10.723, 7.194], [6.898, 7.107, 3.727], [4.425, 12.569, 4.383], [5.638, 13.205, 0.381]], "Si": [[6.416, 11.134, 0.956], [2.801, 0.473, 4.023], [6.928, 4.154, 7.569], [11.084, 12.756, 10.352], [9.135, 12.644, 8.276], [1.841, 6.115, 8.131]]}}, "notes_on_the_results": {"why_null": "Values of r2scan_gap_ev and hse06_gap_ev that aren't known to be sound are left out."}, "run_times": ["the first learned potential's quench at 0.5 K/ps in LAMMPS, 4 melts to a run, 4 runs (399 to 400 atoms): 6,161 to 6,963 s each on 4 vCPUs (AMD EPYC).", "the second learned potential's quench at 0.5 K/ps in LAMMPS, 16 melts to a run: 4,741 s on 16 vCPUs (AMD EPYC).", "the second learned potential's quench of small cells in LAMMPS, 6 cells to a run: 138 s on 8 vCPUs (Intel Xeon).", "r²SCAN-D3 relaxation of the atoms in the DFT code, 6 cells to a run: 1,174 s on 16 vCPUs (Intel Xeon).", "HSE06 single point, 6 cells to a run: 482 s on 16 vCPUs (Intel Xeon).", "r²SCAN-D3 single point, 6 cells to a run: 66 s on 16 vCPUs (Intel Xeon)."]}